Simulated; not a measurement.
{"material": "amorphous Si₄₀La₃₃Sc₂₇ oxynitride with 22% N", "family": "silicate, aluminate and oxynitride glasses", "design": {"Al": 0, "Mg": 0, "Sr": 0, "La": 33, "Y": 0, "Sc": 27, "Ta": 0, "Ti": 0, "nitrogen": 22}, "nominal_atomic_percent": {"Si": 15.8, "La": 13.04, "Sc": 10.66, "O": 47.19, "N": 13.31}, "method": "One small cell of this glass, which a learned potential quenched from the melt. r²SCAN in the DFT code relaxed the atoms without spin, in a cell whose volume the potential had set, and HSE06 was run on the result. A gap lies between a cell's highest filled and lowest empty levels at Γ, so tail and defect states count. The formation energy is from the elements' crystals and O₂ and N₂ molecules, with no correction. The quench is many orders of magnitude faster than any real melt's, and the glass has no hydrogen or pores, so a deposited film may be denser or lighter. This composition may crystallise, unmix or lose nitrogen when it is really melted.", "check_against_measurements": "None of these values has been checked against measurements.", "atoms_in_the_cell": {"La": 11, "N": 11, "O": 38, "Sc": 8, "Si": 13}, "shows_crystalline_order": false, "formation_energy_ev_per_atom": -2.941, "r2scan_gap_ev": 3.454, "hse06_gap_ev": 4.448, "relaxation": {"converged": true, "steps": 9, "energy_change_ev": -0.154, "largest_force_left_ev_per_angstrom": 0.051}, "structure_from_the_learned_potential": {"cubic_cell_side_angstrom": 10.399, "positions_angstrom": {"La": [[6.603, 10.023, 2.658], [8.143, 7.234, 5.01], [9.987, 0.217, 5.299], [10.017, 1.621, 9.056], [5.737, 5.341, 9.029], [5.401, 5.736, 2.846], [7.237, 3.315, 6.927], [9.291, 4.783, 1.236], [1.311, 7.545, 2.353], [4.573, 2.547, 4.602], [3.479, 0.195, 7.595]], "N": [[2.961, 2.275, 0.996], [1.999, 4.648, 6.686], [4.713, 7.427, 9.577], [9.701, 5.764, 6.596], [3.501, 4.788, 4.286], [7.211, 8.591, 0.072], [8.083, 2.978, 2.466], [3.787, 4.95, 0.194], [10.363, 2.446, 0.935], [1.437, 5.125, 1.912], [2.447, 10.155, 2.053]], "O": [[3.145, 8.553, 4.254], [7.962, 0.855, 0.971], [9.801, 0.817, 2.96], [1.118, 5.944, 4.391], [5.684, 10.094, 8.752], [1.727, 8.89, 7.31], [9.372, 7.226, 1.31], [1.925, 2.712, 8.821], [5.537, 7.2, 4.75], [7.774, 2.174, 8.796], [4.97, 0.395, 0.908], [8.805, 2.963, 5.17], [6.531, 4.014, 4.552], [0.037, 4.748, 9.358], [1.226, 3.303, 3.885], [8.028, 5.241, 8.625], [8.693, 10.208, 7.382], [7.594, 9.648, 4.853], [2.755, 10.267, 9.795], [0.447, 2.439, 6.76], [1.967, 0.589, 4.456], [7.082, 5.911, 0.88], [2.085, 7.214, 0.01], [5.372, 2.955, 10.011], [6.891, 8.065, 7.902], [8.745, 5.218, 3.775], [3.809, 7.137, 1.871], [7.19, 7.756, 2.685], [4.835, 4.681, 6.778], [5.995, 1.501, 6.339], [3.141, 2.202, 6.55], [10.239, 9.822, 9.706], [4.75, 9.157, 6.292], [4.574, 0.303, 3.764], [10.259, 8.306, 4.991], [10.036, 7.29, 8.672], [3.308, 6.842, 6.139], [5.03, 3.476, 2.253]], "Sc": [[0.119, 4.23, 5.506], [1.019, 7.149, 6.198], [1.358, 8.662, 9.237], [8.715, 8.813, 8.877], [1.748, 3.957, 0.121], [1.319, 1.706, 2.492], [6.712, 10.034, 6.646], [6.449, 1.241, 10.012]], "Si": [[3.056, 10.101, 3.631], [3.624, 6.703, 0.306], [4.258, 7.947, 5.355], [8.024, 3.737, 3.926], [4.307, 3.372, 0.813], [3.464, 5.17, 5.993], [9.58, 5.717, 8.3], [9.042, 1.764, 1.828], [1.926, 3.062, 7.234], [1.926, 4.768, 3.499], [3.326, 0.549, 0.799], [5.978, 8.501, 9.261], [7.743, 7.408, 1.169]]}}, "structure_relaxed_by_dft": {"cubic_cell_side_angstrom": 10.399, "positions_angstrom": {"La": [[6.565, 10.009, 2.696], [8.151, 7.202, 5.016], [10.009, 0.212, 5.335], [10.057, 1.591, 9.089], [5.748, 5.309, 9.037], [5.404, 5.741, 2.843], [7.227, 3.274, 6.936], [9.239, 4.735, 1.231], [1.294, 7.5, 2.306], [4.519, 2.577, 4.576], [3.533, 0.258, 7.566]], "N": [[2.964, 2.292, 1.001], [1.979, 4.704, 6.731], [4.763, 7.404, 9.568], [9.645, 5.706, 6.574], [3.483, 4.83, 4.299], [7.282, 8.554, 10.394], [8.034, 2.925, 2.483], [3.813, 4.959, 0.206], [10.327, 2.42, 0.964], [1.424, 5.132, 1.913], [2.427, 10.18, 2.031]], "O": [[3.131, 8.558, 4.228], [7.952, 0.784, 0.999], [9.781, 0.804, 2.996], [1.061, 5.924, 4.401], [5.715, 10.098, 8.763], [1.73, 8.98, 7.313], [9.387, 7.199, 1.292], [1.94, 2.712, 8.83], [5.52, 7.219, 4.732], [7.807, 2.181, 8.844], [4.975, 0.41, 0.919], [8.791, 2.931, 5.166], [6.506, 3.969, 4.595], [0.077, 4.773, 9.355], [1.261, 3.297, 3.882], [8.051, 5.291, 8.653], [8.692, 10.246, 7.396], [7.625, 9.656, 4.875], [2.78, 10.294, 9.769], [0.437, 2.484, 6.774], [1.942, 0.578, 4.444], [7.071, 5.919, 0.912], [2.107, 7.2, 10.377], [5.384, 2.941, 10.028], [6.91, 8.099, 7.836], [8.655, 5.185, 3.739], [3.841, 7.179, 1.85], [7.221, 7.795, 2.664], [4.822, 4.705, 6.783], [5.946, 1.472, 6.4], [3.109, 2.251, 6.522], [10.249, 9.772, 9.709], [4.751, 9.177, 6.263], [4.545, 0.323, 3.756], [10.23, 8.278, 5.1], [10.139, 7.285, 8.523], [3.285, 6.88, 6.151], [5.038, 3.472, 2.267]], "Sc": [[0.092, 4.199, 5.489], [0.986, 7.104, 6.264], [1.419, 8.704, 9.231], [8.775, 8.772, 8.827], [1.768, 4.035, 0.082], [1.289, 1.692, 2.488], [6.731, 10.014, 6.654], [6.475, 1.232, 10.036]], "Si": [[3.036, 10.104, 3.612], [3.648, 6.726, 0.295], [4.238, 7.966, 5.342], [7.977, 3.694, 3.935], [4.321, 3.366, 0.827], [3.449, 5.203, 6.009], [9.601, 5.697, 8.285], [9.013, 1.724, 1.851], [1.922, 3.101, 7.254], [1.917, 4.778, 3.509], [3.332, 0.562, 0.792], [6.017, 8.497, 9.225], [7.762, 7.409, 1.151]]}}, "run_times": ["a learned potential's quench at 7 K/ps in LAMMPS, 4 melts to a run, 4 runs (400 atoms): 3,316 to 3,660 s each on 4 vCPUs (AMD EPYC).", "a learned potential's quench of 6 small cells in LAMMPS (81 atoms): 197 s on 4 vCPUs (AMD EPYC).", "r²SCAN relaxation, 6 runs (76 to 81 atoms): 55 to 160 s each on 16 vCPUs (Intel Xeon).", "r²SCAN single point, 6 runs (76 to 81 atoms): 11 to 17 s each on 16 vCPUs (Intel Xeon).", "HSE06 single point, 6 runs (76 to 81 atoms): 14 to 54 s each on 16 vCPUs (AMD EPYC, Intel Xeon)."]}